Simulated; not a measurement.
{"property": "nucleation of a metal on a surface: a small cluster, flat against heaped", "metal": "Al", "atoms": 4, "substrate": "bare InP(110)", "series": ["Al clusters on bare InP(110), by the number of atoms", "Clusters of 4 atoms on bare InP(110), by the metal", "Clusters of 4 Al atoms, by the substrate"], "slab": "The slab was cut from the bulk crystal, with 5 atomic layers and a bare, relaxed back. The lowest 2 are held. Its cell has 60 atoms.", "method": "Plane-wave PAW DFT, with a dipole correction, a 2×2 k-mesh shifted off Γ and 0.03 eV of Gaussian smearing, from which the energies are extrapolated to none. r²SCAN+rVV10 (cutoff 450 eV) chose the structures. PBEsol (420 eV) and rev-vdW-DF2 (420 eV) relaxed those again wherever they give a value, with no wider search. All are on r²SCAN+rVV10's lattice. HSE06+D3(BJ) (420 eV) gives single points on r²SCAN+rVV10's structures. In the DFT code each final energy had a search for lower electronic states with collinear spins, which doesn't try every magnetic order. There is no spin–orbit, zero-point or thermal term, and no vibrations were calculated. The free atom is in each method's lowest state, which needn't be the real atom's.", "search": "The learned potentials PET-MAD-S v1.6.0 and PET-OMat-S v1.0.0 (with D3) and a third one relaxed 450 random, grown and altered starts, and any that split or came within 4.3 Å of its periodic image was dropped. r²SCAN+rVV10 at 450 eV on a 1×1 k-mesh shifted off Γ began to relax 23 of their low structures, and went on with 9, of which 4 had the full settings. A potential also chose some of the relaxations' steps, but every structure here ends on DFT's own forces (at most 0.06 eV/Å, or 0.08 in the other relaxed methods).", "definitions": "A cluster is heaped if an atom sits on top of others, or stands over 1.2 Å above one and clearly further from the slab, so an upright one counts. Any other is called flat, and can be tilted, puckered or even three-dimensional. Either may be a saddle. One under which a bond of the slab has parted counts apart, as reacted. Reactions, alloying and defects weren't searched for. But for their difference, the energies are of the lower of flat and heaped, and a positive binding is a gain.", "known_errors": "This method missed our own marks against measurements. In r²SCAN+rVV10, dimers' binding on metals had a median error of 47% (0.09 eV; always guessing the measured median gives 34%), too strong in 6 of 14, with the right sign in 10 of 11 changes over 0.1 eV. Lone atoms' binding, nearly all on metals, had a median error of 26% (0.53 eV; always guessing the measured median gives 15%), too strong in 21 of 26, with the right sign in 48 of 62 changes over 0.1 eV. Whether the flat cluster of six is the lower gave the observed wetting in 50 of 59 pairs, and wrongly said 'wets' in 9 and 'does not wet' in 0, while guessing that metals alone are wetted gets 50. No nitride, silica or passivated face was among these. A search of twice the effort from another seed, on 25 random pairs of this sort, ended over 0.1 eV lower for 8 of 129 structures and as much higher for 1 (by at most 1.2 eV, or 11% of that one's binding against free atoms). It found 6 forms that the first hadn't, and missed 3. With a denser mesh (and a metal one layer thicker) or a wider sheet, the binding per atom of 12 clusters of four against free atoms moved by at most 0.09 eV (2%). Heaped less flat moved by at most 0.11 eV (10% of its mean size), but for one case whose new search missed the lowest heap, by 2.0 eV.", "doubts": ["Some of these results are doubtful; see the notes after them."], "note": "Its flat form's atoms differ in height by 1.1 Å, so that form isn't a level layer. Its heaped form reaches 1.5 Å deeper than the flat one, into the surface or a hollow of it, and so isn't a mound on top.", "energies_eV": {"heaped less flat, for the whole cluster (positive if flat is lower)": {"r²SCAN+rVV10": 1.08, "PBEsol": 0.94, "rev-vdW-DF2": 0.79, "HSE06+D3(BJ)": 0.99}, "binding per atom, against lone adatoms": {"r²SCAN+rVV10": 0.48, "PBEsol": 0.43, "rev-vdW-DF2": 0.39, "HSE06+D3(BJ)": 0.53}, "binding of the last atom, against a lone adatom": {"r²SCAN+rVV10": 1.03, "PBEsol": 0.81, "rev-vdW-DF2": 0.62}, "energy per atom over the bulk metal": {"r²SCAN+rVV10": 0.68, "PBEsol": 0.69, "rev-vdW-DF2": 0.51}, "binding per atom, against free atoms": {"r²SCAN+rVV10": 3.06, "PBEsol": 3.12, "rev-vdW-DF2": 2.83, "HSE06+D3(BJ)": 3.06}, "binding against two clusters, of 2 and 2 atoms": {"r²SCAN+rVV10": 1.43, "PBEsol": 1.19, "rev-vdW-DF2": 1.15, "HSE06+D3(BJ)": 1.46}}, "agreement_on_the_sign": {"heaped less flat, for the whole cluster (positive if flat is lower)": "all 4 methods agree", "binding per atom, against lone adatoms": "all 4 methods agree"}, "changes_of_form": ["Of the heaped structures that r²SCAN+rVV10 followed, 5 became flat. So the one that is given may be barely stable, or a saddle."], "reacted_over_the_lowest_intact_in_r²SCAN+rVV10_eV": -0.66, "structures_in_r²SCAN+rVV10": {"surface_cell_ang": [[12.49, 0.0], [0.0, 11.77]], "flat": {"shape": "three-dimensional", "raised_atoms": 0, "distances_between_neighbours_ang": [2.57, 2.57, 2.66], "each_atom's_nearest_in_the_slab_ang": ["In 2.88", "P 2.47, In 2.78", "P 2.41, P 2.41, In 2.65", "P 2.48, In 2.78"], "heights_over_the_clean_slab's_highest_atom_but_H_ang": [2.21, 1.11, 1.35, 1.11], "largest_move_of_a_slab_atom_but_H_ang": 0.97, "bader_charge_e": 2.75, "atoms'_Hirshfeld_moments_muB": [0.0, 0.0, 0.0, 0.0], "moment_of_the_cell_muB": 0.0, "highest_filled_and_lowest_empty_level_on_the_mesh_from_the_vacuum_eV": [-4.74, -3.46], "binding_within_the_cluster_lifted_off_and_frozen_eV": 5.37, "binding_of_that_frozen_cluster_to_the_slab_eV": 6.86, "distance_to_its_periodic_image_ang": 8.1, "atoms_from_its_middle_ang": ["Al 0.00 -0.25 0.77", "Al 2.20 -1.01 -0.33", "Al 0.00 2.26 -0.10", "Al -2.20 -1.01 -0.33"], "nearest_slab_atoms_ang": ["P -1.89 2.35 -1.59", "P 1.89 2.35 -1.59", "P 2.17 -3.16 -1.56", "P -2.17 -3.16 -1.56", "In 0.00 0.45 -2.03", "In 4.09 0.75 -1.34", "In -4.10 0.75 -1.34"]}, "heaped": {"shape": "planar", "raised_atoms": 1, "distances_between_neighbours_ang": [2.67, 2.67, 2.72, 2.98, 3.0], "each_atom's_nearest_in_the_slab_ang": ["P 2.42, P 2.42, P 2.43", "P 2.44, In 2.76", "In 3.32", "P 2.44, In 2.77"], "heights_over_the_clean_slab's_highest_atom_but_H_ang": [-0.39, 1.08, 2.12, 1.08], "largest_move_of_a_slab_atom_but_H_ang": 1.41, "bader_charge_e": 2.97, "atoms'_Hirshfeld_moments_muB": [0.0, 0.0, 0.0, 0.0], "moment_of_the_cell_muB": 0.0, "highest_filled_and_lowest_empty_level_on_the_mesh_from_the_vacuum_eV": [-4.91, -4.31], "binding_within_the_cluster_lifted_off_and_frozen_eV": 6.05, "binding_of_that_frozen_cluster_to_the_slab_eV": 5.1, "distance_to_its_periodic_image_ang": 7.6, "atoms_from_its_middle_ang": ["Al 0.01 -0.71 -1.36", "Al -2.45 0.20 0.11", "Al 0.00 0.34 1.15", "Al 2.45 0.17 0.11"], "nearest_slab_atoms_ang": ["P -2.08 -1.90 -1.07", "P 2.08 -1.92 -1.09", "P 0.00 0.57 -3.43", "In -4.11 2.09 -1.04", "In 4.09 2.08 -1.04", "In -0.01 2.36 -1.48", "In 2.25 -0.78 -3.51", "In -2.24 -0.77 -3.51"]}, "reacted": {"shape": "three-dimensional", "distances_between_neighbours_ang": [2.59, 2.77, 2.78, 3.25], "each_atom's_nearest_in_the_slab_ang": ["P 2.36, P 2.40, In 2.70", "P 2.38, P 2.40, P 2.46", "P 2.44, In 2.69", "In 2.60"], "heights_over_the_clean_slab's_highest_atom_but_H_ang": [0.36, -0.28, 1.46, 2.43], "slab_bonds_parted": {"In–P": 3}, "largest_move_of_a_slab_atom_but_H_ang": 3.91, "bader_charge_e": 3.92, "atoms'_Hirshfeld_moments_muB": [0.0, 0.0, 0.0, 0.0], "moment_of_the_cell_muB": 0.0, "highest_filled_and_lowest_empty_level_on_the_mesh_from_the_vacuum_eV": [-4.83, -3.63], "distance_to_its_periodic_image_ang": 8.3, "atoms_from_its_middle_ang": ["Al -0.68 2.51 -0.63", "Al -0.44 -0.66 -1.27", "Al 1.72 -0.61 0.47", "Al -0.60 -1.24 1.44"], "nearest_slab_atoms_ang": ["P 1.20 1.17 -1.12", "P -0.38 -2.01 -3.24", "P -2.30 0.85 -1.27", "In 0.62 -3.31 0.45", "In 3.95 -0.60 -1.04", "In -0.64 5.15 -1.19", "P -0.43 3.84 -3.43", "In -2.47 2.32 -3.43"]}}, "states_in_HSE06+D3(BJ)": {"flat": {"moment_of_the_cell_muB": 0.0, "highest_filled_and_lowest_empty_level_on_the_mesh_from_the_vacuum_eV": [-4.86, -3.27]}, "heaped": {"moment_of_the_cell_muB": 0.0, "highest_filled_and_lowest_empty_level_on_the_mesh_from_the_vacuum_eV": [-5.01, -4.11]}, "clean slab": {"band_edges_from_the_vacuum_on_a_2x2_mesh_through_Gamma_eV": [-5.6, -3.9]}, "D3's_part_of_heaped_less_flat_which_can_jump_with_coordination_eV": -0.11}, "lone_adatom": {"binding_against_the_free_atom_eV": {"r²SCAN+rVV10": 2.58, "PBEsol": 2.69, "rev-vdW-DF2": 2.45, "HSE06+D3(BJ)": 2.53}, "in_r²SCAN+rVV10": {"each_atom's_nearest_in_the_slab_ang": ["P 2.44, P 2.52, In 2.73"], "heights_over_the_clean_slab's_highest_atom_but_H_ang": [0.36], "largest_move_of_a_slab_atom_but_H_ang": 0.63, "bader_charge_e": 1.26, "atoms'_Hirshfeld_moments_muB": [0.0], "moment_of_the_cell_muB": 1.0, "highest_filled_and_lowest_empty_level_on_the_mesh_from_the_vacuum_eV": [-4.67, -3.94]}}, "free_atom's_unpaired_electrons": {"r²SCAN+rVV10": 1.0, "PBEsol": 1.0, "rev-vdW-DF2": 1.0, "HSE06+D3(BJ)": 1.0}, "bulk_metal_cohesive_energy_eV": {"r²SCAN+rVV10": 3.74, "PBEsol": 3.81, "rev-vdW-DF2": 3.35}, "clean_slab_in_r²SCAN+rVV10": {"band_edges_from_the_vacuum_on_a_2x2_mesh_through_Gamma_eV": [-5.41, -4.07]}, "other_runs": "Those of the lone adatom, the clean slab and the other references are in this pair's record of two atoms, and each smaller cluster's in its own.", "notes_on_the_results": {"doubts": ["Under the lone adatom, a slab atom over 4.5 Å away moved by 0.6 Å, so its energy may include a change of the surface itself.", "Under the flat cluster of 3, a slab atom over 4.5 Å away moved by 1.2 Å, so its energy may include a change of the surface itself.", "Under the flat cluster, a slab atom over 4.5 Å away moved by 0.4 Å, so its energy may include a change of the surface itself.", "The lone adatom is only metastable. A separate search found one that stretches or opens a bond of the surface, and is more strongly bound by 0.93 eV in r²SCAN+rVV10 (26% of its binding).", "With 4 Al a reacted structure lies lower in r²SCAN+rVV10, so the intact ones that the energies use are only metastable.", "The program questioned the state or energy of the heaped cluster in HSE06+D3(BJ) (dispersion_reference_change)."]}, "run_times": ["relaxations with a learned potential, and not DFT, 5 runs (64 atoms): 1 to 14 s each on one shared H100.", "search for a cluster's structures on the learned potential PET-MAD-S v1.6.0 (64 atoms): 268 s on 8 vCPUs (Intel Xeon).", "search for a cluster's structures on the learned potential PET-OMat-S v1.0.0 (64 atoms): 504 s on 8 vCPUs (AMD EPYC).", "r²SCAN+rVV10 points of a first look at a cluster, in the DFT code, 7 runs (64 atoms): 71 to 242 s each on 8 vCPUs (AMD EPYC, AMD EPYC 9755).", "r²SCAN+rVV10 points of a first look at a cluster (first steps chosen on PET-MAD-S v1.6.0, corrected to them), in the DFT code, 8 runs (64 atoms): 77 to 491 s each on 8 vCPUs (AMD EPYC, AMD EPYC 9755, Intel Xeon).", "r²SCAN+rVV10 points of a first look at a cluster (first steps chosen on PET-OMat-S v1.0.0, corrected to them), in the DFT code, 8 runs (64 atoms): 184 to 319 s each on 8 vCPUs (AMD EPYC 9755, Intel Xeon).", "r²SCAN+rVV10 points that relax a cluster, in the DFT code (64 atoms): 37 s on 8 vCPUs (AMD EPYC 9755).", "r²SCAN+rVV10 points that relax a cluster (first steps chosen on PET-OMat-S v1.0.0, corrected to them), in the DFT code, 3 runs (64 atoms): 51 to 342 s each on 8 vCPUs (AMD EPYC, AMD EPYC 9755).", "r²SCAN+rVV10 points that relax a cluster (first steps chosen on PET-MAD-S v1.6.0, corrected to them), in the DFT code, 2 runs (64 atoms): 293 to 708 s each on 8 vCPUs (AMD EPYC 9755).", "r²SCAN+rVV10 points that relax a cluster, with the search for lower states, in the DFT code (64 atoms): 210 s on 16 vCPUs (Intel Xeon).", "r²SCAN+rVV10 points that relax a cluster, with the search for lower states (first steps chosen on PET-MAD-S v1.6.0, corrected to them), in the DFT code, 2 runs (64 atoms): 147 to 271 s each on 16 vCPUs (AMD EPYC, Intel Xeon 6975P-C).", "r²SCAN+rVV10 points that relax a cluster, with the search for lower states (first steps chosen on PET-OMat-S v1.0.0, corrected to them), in the DFT code (64 atoms): 580 s on 16 vCPUs (Intel Xeon).", "PBEsol points that relax a cluster, with the search for lower states, in the DFT code (64 atoms): 81 s on 16 vCPUs (Intel Xeon).", "rev-vdW-DF2 points that relax a cluster, with the search for lower states, in the DFT code (64 atoms): 130 s on 16 vCPUs (AMD EPYC 9755).", "HSE06+D3(BJ) single point of a cluster on its slab, with the search for lower states, in the DFT code, 2 runs (64 atoms): 498 to 509 s each on 32 vCPUs (AMD EPYC, Intel Xeon).", "r²SCAN+rVV10 single points of a cluster lifted off its slab, with the search for lower states, in the DFT code, 2 runs (4 atoms): 209 to 647 s each on 8 vCPUs (AMD EPYC 9755).", "PBEsol points that relax a cluster, with the search for lower states (first steps chosen on PET-OMat-S v1.0.0, corrected to them), in the DFT code (64 atoms): 110 s on 16 vCPUs (AMD EPYC).", "rev-vdW-DF2 points that relax a cluster, with the search for lower states (first steps chosen on PET-OMat-S v1.0.0, corrected to them), in the DFT code (64 atoms): 190 s on 16 vCPUs (AMD EPYC 9755)."]}